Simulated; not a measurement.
{"kind": "a ferroelectric domain wall in a random alloy", "material": "PbTi₀.₅₈₃Zr₀.₄₁₇O₃", "phase": "the tetragonal perovskite (P4mm), whose non-polar parent is cubic", "condition": "on its own relaxed lattice", "wall": "180° wall on (100)", "method": "Plane-wave PAW DFT at 0 K, with no applied field and no zero-point energy, in the DFT code, whose builds are named with the runs below. The main method is r²SCAN+rVV10, on whose forces the structures were relaxed. The periodic cell has 180 sites and two walls, and is 37 Å long. The learned potential PET-MAD proposed some starts and steps.", "no_result": "Even in a single domain the polarisation turned by up to 72° from the host's polar axis, so the cells can't hold this wall.", "run_times": ["r²SCAN+rVV10 relaxation of the unit cell, with starts or steps proposed by the learned potential PET-MAD, and its Berry phases (5 atoms): 31 s on 8 vCPUs (AMD EPYC).", "r²SCAN+rVV10 relaxations and elastic bands of a clean wall in the DFT code, with starts or steps proposed by the learned potential PET-MAD (45 atoms): 1,004 s on 8 vCPUs (AMD EPYC).", "r²SCAN+rVV10 single points, with a search for lower electronic states (45 atoms): 272 s on 8 vCPUs (AMD EPYC).", "r²SCAN+rVV10 relaxations of the alloy's two single domains, in the DFT code, with starts or steps proposed by the learned potential PET-MAD (180 atoms): 1,657 s on 16 vCPUs (Intel Xeon)."]}